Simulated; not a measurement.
{"series": "Single impacts of Ar on α-cristobalite SiO₂(101) with 4.9 F per nm², along the normal, aimed at point 1 of an evenly scattered sequence", "what_changes": "the impact's energy", "about": "These values are gathered from the members' own records, and the series may have further members that aren't given here. A pair of members is compared in the methods that have both. The methods disagree on it if two put it in opposite orders, each by more than any stated margin, and it's otherwise too close to tell if one is within that margin. Signs are counted likewise. A percentage is null where the mean size is within the margin. Agreement between methods doesn't show that they're right.", "quantities": [{"quantity": "the share of its energy that the projectile takes away, in %", "methods_and_checks": ["Each value is from one trajectory of a neutral atom into a slab at rest, by Born–Oppenheimer dynamics in VASP in the functional that is named. It hasn't been checked against measurements. The periodic cells are small, which can change what leaves and the damage. Such cells were tested against much larger ones with Ar, on a learned potential. Where either cell lost an atom off its top, both lost as many in about 70%. The counts of broken bonds differed by 28% of their mean. Bonds are judged by distance."], "members": [{"member": "25 eV", "note": "In r²SCAN: The Ar is reflected, and keeps 2.76 eV (11.0% of its energy). Nothing else leaves within 240 fs. Once relaxed, atoms of the slab that have moved by over 1 Å: 1 O and 1 F (the deepest began 1.0 Å beneath the host's top). The furthest move is 2.42 Å. Bonds between its remaining atoms that are broken: 1 Si–O. New ones: 1 Si–F (1.66 Å).", "r²SCAN": 11.0}, {"member": "50 eV", "note": "In r²SCAN: The Ar is reflected, and keeps 2.75 eV (5.5% of its energy). Nothing else leaves within 340 fs. Once relaxed, atoms of the slab that have moved by over 1 Å: 1 O and 1 F (the deepest began 1.0 Å beneath the host's top). The furthest move is 2.42 Å. Bonds between its remaining atoms that are broken: 1 Si–O. New ones: 1 Si–F (1.66 Å).", "r²SCAN": 5.5}]}, {"quantity": "the projectile's greatest depth beneath the host's highest atom, in Å", "methods_and_checks": ["Each value is from one trajectory of a neutral atom into a slab at rest, by Born–Oppenheimer dynamics in VASP in the functional that is named. It hasn't been checked against measurements."], "members": [{"member": "25 eV", "r²SCAN": -0.54}, {"member": "50 eV", "r²SCAN": 0.07}]}, {"quantity": "the greatest kinetic energy of any of the slab's atoms, in eV", "methods_and_checks": ["Each value is from one trajectory of a neutral atom into a slab at rest, by Born–Oppenheimer dynamics in VASP in the functional that is named. It hasn't been checked against measurements."], "members": [{"member": "25 eV", "r²SCAN": 7.38}, {"member": "50 eV", "r²SCAN": 12.51}]}, {"quantity": "the potential energy at the step with the greatest force on the projectile, in eV", "methods_and_checks": ["Single points in VASP on structures from one r²SCAN trajectory for each member, counted from the slab at rest and the projectile far away. All the methods share those structures, and what an impact leaves is partly chance, so their agreement doesn't make a jump between members a trend. No such energy has been checked against a measurement."], "members": [{"member": "25 eV", "r²SCAN": 8.96, "r²SCAN+rVV10": 8.86, "PBEsol": 8.62, "RPBE": 9.36}, {"member": "50 eV", "r²SCAN": 16.09, "r²SCAN+rVV10": 15.97, "PBEsol": 15.51, "RPBE": 16.46, "HSE06": 16.04}], "agreement": {"margin": 0.2, "all methods": {"on_each_member's_sign": {"agree": 2, "disagree": 0}, "on_each_pair's_order": {"agree": 1, "disagree": 0}}, "r²SCAN+rVV10 against r²SCAN": {"on_each_member's_sign": {"agree": 2, "disagree": 0}, "on_each_pair's_order": {"agree": 1, "disagree": 0}, "mean_difference": -0.11, "mean_absolute_difference_as_percent_of_the_mean_size": 0.9, "mean_absolute_difference_in_changes_between_members_as_percent_of_their_mean_size": 0.3}, "PBEsol against r²SCAN": {"on_each_member's_sign": {"agree": 2, "disagree": 0}, "on_each_pair's_order": {"agree": 1, "disagree": 0}, "mean_difference": -0.46, "mean_absolute_difference_as_percent_of_the_mean_size": 3.7, "mean_absolute_difference_in_changes_between_members_as_percent_of_their_mean_size": 3.4}, "RPBE against r²SCAN": {"on_each_member's_sign": {"agree": 2, "disagree": 0}, "on_each_pair's_order": {"agree": 1, "disagree": 0}, "mean_difference": 0.385, "mean_absolute_difference_as_percent_of_the_mean_size": 3.1, "mean_absolute_difference_in_changes_between_members_as_percent_of_their_mean_size": 0.4}}}, {"quantity": "the lasting energy of the relaxed slab and of all that left it, in eV", "methods_and_checks": ["Single points in VASP on structures from one r²SCAN trajectory for each member, counted from the slab at rest and the projectile far away. All the methods share those structures, and what an impact leaves is partly chance, so their agreement doesn't make a jump between members a trend. No such energy has been checked against a measurement. The periodic cells are small, which can change what leaves and the damage. Such cells were tested against much larger ones with Ar, on a learned potential. Where either cell lost an atom off its top, both lost as many in about 70%. The counts of broken bonds differed by 28% of their mean. Bonds are judged by distance."], "members": [{"member": "25 eV", "r²SCAN": 3.29, "r²SCAN+rVV10": 3.25, "PBEsol": 3.04, "RPBE": 3.18}, {"member": "50 eV", "r²SCAN": 3.39, "r²SCAN+rVV10": 3.37, "PBEsol": 3.08, "RPBE": 3.15}], "agreement": {"margin": 0.3, "all methods": {"on_each_member's_sign": {"agree": 2, "disagree": 0}, "on_each_pair's_order": {"agree": 0, "disagree": 0, "too_close_to_tell": 1}}, "r²SCAN+rVV10 against r²SCAN": {"on_each_member's_sign": {"agree": 2, "disagree": 0}, "on_each_pair's_order": {"agree": 0, "disagree": 0, "too_close_to_tell": 1}, "mean_difference": -0.03, "mean_absolute_difference_as_percent_of_the_mean_size": 0.9, "mean_absolute_difference_in_changes_between_members_as_percent_of_their_mean_size": null}, "PBEsol against r²SCAN": {"on_each_member's_sign": {"agree": 2, "disagree": 0}, "on_each_pair's_order": {"agree": 0, "disagree": 0, "too_close_to_tell": 1}, "mean_difference": -0.28, "mean_absolute_difference_as_percent_of_the_mean_size": 8.4, "mean_absolute_difference_in_changes_between_members_as_percent_of_their_mean_size": null}, "RPBE against r²SCAN": {"on_each_member's_sign": {"agree": 2, "disagree": 0}, "on_each_pair's_order": {"agree": 0, "disagree": 0, "too_close_to_tell": 1}, "mean_difference": -0.175, "mean_absolute_difference_as_percent_of_the_mean_size": 5.2, "mean_absolute_difference_in_changes_between_members_as_percent_of_their_mean_size": null}}}]}